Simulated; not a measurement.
{"property": "segregation of a dopant, solute or vacancy to a planar fault", "host": "AlN", "host_structure": "wurtzite", "fault": "prismatic stacking fault on (1 1 -2 0), with a shift of 1/2[1 -1 0 1]", "guest": "Ca on a site of Al, at a charge of −1", "series": ["Guests on sites of Al at the prismatic stacking fault on (1 1 -2 0), with a shift of 1/2[1 -1 0 1] in wurtzite AlN"], "definition": "A segregation energy is that of the cell with the guest at a site, less that with it at the reference, 11.8 Å from the fault's middle. A negative one means that the fault binds the guest. The cell has a uniform background of opposite charge, and no free carriers. The record is for this charge alone, which needn't be the stable one.", "method": "r²SCAN, with plane waves and PAW, in a fixed periodic cell of 240 sites, in which the faults lie 23 Å apart and the guest 10.0 Å from its images. The learned potential PET-MAD, which knows no charge, relaxed 24 starts, with the guest or its neighbours pushed off each site. r²SCAN relaxed every atom, from each ideal site and from a form off it, shaken and without symmetry. The plane waves faded out smoothly about a cutoff of 510 eV, with Gaussian smearing of 0.01 eV, and energies are taken to zero width. The k-mesh was 2×2×1, shifted off Γ. The DFT code's search for lower electronic states ran on each final structure, and included magnetic ones. HSE06 and PBEsol repeated the main sites as single points on r²SCAN's structures, at 480 and 480 eV. The structures were scaled by 1.002 for PBEsol, which brings the pure host to that functional's own volume. There is no spin–orbit coupling, and no vibration or temperature. Neighbours are listed out to 2.30 Å, or to 1.22 times the nearest one's distance if that is more.", "known_errors": "No segregation energy has been checked against a measurement. Wider or longer cells moved ten guests' energies by 0.003 eV (3%) on average, and at most by 0.019. A search with about three times the starts, and harder shakes, changed one of 32 cases drawn at random by over 0.01 eV: an interstitial H, by 0.08. None of those guests had a lone pair.", "segregation_energy_on_the_site_nearest_the_fault's_middle_eV": {"r2SCAN": -0.709, "HSE06": -0.669, "PBEsol": -0.65}, "agreement": "The methods agree on the sign. They span 0.059, or 9% of their mean size.", "sites": [{"height_ang": -0.9, "segregation_energy_eV": {"r2SCAN": -0.709, "HSE06": -0.669, "PBEsol": -0.65}, "r2SCAN": {"without_the_guest": {"neighbours_ang": "1 N at 1.863, 2 N at 1.898, 1 N at 1.947", "bader_charge_e": 2.49}, "neighbours_ang": "1 N at 2.182, 1 N at 2.191, 1 N at 2.271, 1 N at 2.469", "move_off_the_site_ang": 0.43, "bader_charge_e": 1.44, "gap_on_a_mesh_that_misses_the_band_edges_eV": 4.29}}, {"height_ang": -2.42, "segregation_energy_eV": {"r2SCAN": 0.453, "HSE06": 0.443, "PBEsol": 0.402}, "r2SCAN": {"without_the_guest": {"neighbours_ang": "1 N at 1.845, 1 N at 1.879, 2 N at 1.895", "bader_charge_e": 2.5}, "neighbours_ang": "1 N at 2.131, 1 N at 2.185, 1 N at 2.202, 1 N at 2.224", "move_off_the_site_ang": 0.08, "bader_charge_e": 1.41, "gap_on_a_mesh_that_misses_the_band_edges_eV": 4.35}}, {"height_ang": -3.98, "segregation_energy_eV": {"r2SCAN": -0.037}, "r2SCAN": {"without_the_guest": {"neighbours_ang": "3 N at 1.889, 1 N at 1.899", "bader_charge_e": 2.5}, "neighbours_ang": "2 N at 2.195, 1 N at 2.200, 1 N at 2.243", "move_off_the_site_ang": 0.08, "bader_charge_e": 1.42, "gap_on_a_mesh_that_misses_the_band_edges_eV": 4.58}}, {"height_ang": -5.53, "segregation_energy_eV": {"r2SCAN": 0.019}, "r2SCAN": {"without_the_guest": {"neighbours_ang": "3 N at 1.888, 1 N at 1.900", "bader_charge_e": 2.5}, "neighbours_ang": "3 N at 2.194, 1 N at 2.242", "move_off_the_site_ang": 0.07, "bader_charge_e": 1.41, "gap_on_a_mesh_that_misses_the_band_edges_eV": 4.56}}, {"height_ang": -10.19, "segregation_energy_eV": {"r2SCAN": -0.002}, "r2SCAN": {"without_the_guest": {"neighbours_ang": "3 N at 1.888, 1 N at 1.900", "bader_charge_e": 2.5}, "neighbours_ang": "3 N at 2.195, 1 N at 2.242", "move_off_the_site_ang": 0.07, "bader_charge_e": 1.41, "gap_on_a_mesh_that_misses_the_band_edges_eV": 4.46}}, {"height_ang": 11.75, "role": "the reference", "stands_at_eV": 0.0, "r2SCAN": {"without_the_guest": {"neighbours_ang": "3 N at 1.888, 1 N at 1.900", "bader_charge_e": 2.5}, "neighbours_ang": "3 N at 2.195, 1 N at 2.242", "move_off_the_site_ang": 0.07, "bader_charge_e": 1.41, "gap_on_a_mesh_that_misses_the_band_edges_eV": 4.45}}], "clean_fault_r2SCAN": {"energy_mJ_per_m2": 1136, "expansion_along_the_normal_ang": 0.19, "volume_for_each_site_ang3": 10.49}, "perfect_crystal_r2SCAN": {"space_group": "P6_3mc (186)", "unstrained_cell_to_which_the_indices_refer": {"a_ang": 3.107, "b_ang": 3.107, "c_ang": 4.979, "alpha": 90.0, "beta": 90.0, "gamma": 120.0}, "bulk_modulus_at_fixed_shape_and_sites_GPa": 211, "unstrained_gap_eV": 4.91}, "structures_r2SCAN": {"about": "The atoms are those nearest the guest, in Å from it, with z along the fault's normal.", "cell_ang": [[9.958, 0.0, 0.0], [0.0, 10.763, 0.0], [-2.489, 0.0, 23.493]], "at_a_height_of_-0.9_ang": ["Ca 0.000 0.000 0.000", "N 0.627 0.671 -1.980", "N 0.645 -0.512 2.031", "N -2.251 -0.285 -0.090", "N 0.548 -2.407 -0.028", "Al -0.066 -2.209 1.710", "Al -0.069 2.335 -1.759", "N 2.943 -0.314 -0.103", "Al 2.436 0.545 -1.708", "Al 2.459 -0.462 1.778", "N 0.498 3.069 -0.125", "Al -2.637 0.534 -1.654", "Al -2.638 -0.412 1.715", "Al 2.385 -2.206 -0.091", "Al -0.086 -0.374 -3.263", "Al -0.081 0.474 3.320", "Al -2.591 -2.143 -0.113", "N -1.988 -2.245 1.697", "N -1.976 2.312 -1.670", "Al -0.082 -3.087 -1.587"], "at_the_reference": ["Ca 0.000 0.000 0.000", "N 0.629 -2.102 0.000", "N 0.631 1.037 1.828", "N 0.631 1.037 -1.828", "N -2.242 -0.007 0.000", "N 2.966 -0.006 0.000", "Al 2.455 0.917 1.607", "Al 2.455 0.917 -1.607", "Al 2.454 -1.859 0.000", "Al -0.051 2.713 -1.611", "Al -0.051 2.713 1.611", "Al -0.053 -2.756 -1.558", "Al -0.053 -2.756 1.558", "Al -2.608 0.892 1.562", "Al -0.054 0.017 -3.169", "Al -2.608 0.892 -1.563", "Al -0.054 0.017 3.168", "Al -2.607 -1.810 0.000"]}, "run_times": ["r²SCAN relaxation of the perfect crystal, in the DFT code (4 atoms): 10 s on 8 vCPUs (AMD EPYC).", "a search of a boundary's structures on the learned potential PET-MAD (60 atoms): 63 s on 16 vCPUs (AMD EPYC).", "r²SCAN relaxation of a fault, with single points of it and of the perfect crystal, in the DFT code (60 atoms): 410 s on 16 vCPUs (AMD EPYC).", "a search of a guest's sites and forms on the learned potential PET-MAD (240 atoms): 142 s on 16 vCPUs (Intel Xeon).", "r²SCAN runs of the wide cell without a guest, in the DFT code, 2 runs (240 atoms): 30 to 88 s each on 16 vCPUs (AMD EPYC, Intel Xeon).", "r²SCAN relaxation and single point of a guest at one site, in the DFT code, 12 runs (240 atoms): 183 to 557 s each on 16 vCPUs (AMD EPYC, Intel Xeon).", "HSE06 single points on r²SCAN's structures, in the DFT code (240 atoms): 1,521 s on 32 vCPUs (AMD EPYC 9755).", "PBEsol search for the perfect crystal's volume, in the DFT code (4 atoms): 4 s on 8 vCPUs (AMD EPYC).", "PBEsol single points on r²SCAN's structures, in the DFT code, 3 runs (240 atoms): 95 to 150 s each on 16 vCPUs (Intel Xeon)."]}